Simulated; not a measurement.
{"material": "R-3m CdCN₂(01-12) on P4₂/mbc PdSe(110)", "family": "junctions of semiconductors and insulators", "design": {"substrate": "PdSe", "film": "CdCN2", "fit": 1}, "method": "One abrupt interface between two stoichiometric slabs in vacuum, at 0 K, with the film strained to the substrate. Indices are on the axes of each space group's standard setting. Each crystal was relaxed beforehand in r²SCAN+rVV10 in VASP. The learned potential PET-MAD ranked its faces and endings, and with D3 chose the arrangement, and but for magnetic metals and some other magnets set the film's thinning and inner displacements and each slab's far face, which DFT holds as they are. r²SCAN+rVV10 in our DFT code (PAW, 480 eV, dipole correction) relaxed up to 6 Å on each side of the interface, and the same atoms of each slab alone, for up to three pairs of endings. The values are those of the pair with the highest work of separation less the cost of its two cuts, which is the potential's less what the bare slabs gain in DFT. That pair's bare substrate is then looked up in a table, made once beforehand, of the slabs that this library's calculations relaxed for the same cut of that face. The lowest in the same cell and on the same k-mesh is taken, unless one on another mesh, or in a smaller cell that tiles this one, is clearly lower. Any with more paired anions is passed over. The table's slab is run as it stands, in this cell and on this k-mesh, and here it's 0.23 J/m² lower than the search's own. So the work of separation, the substrate's bare levels and the dipole are that slab's. The bare film is the search's own, and may not be its lowest. The film is then joined to that slab again, as it is wherever under 0.5 J/m² of work is left. On that build the new cell ends 0.24 J/m² below the first, so it's reported, and its positions from the learned potential are that placing's. The single points of both bare slabs are then that build's too, as are the bulk runs that line the slabs up. HSE06's edges are from an earlier build, and keep the places that they have there against the middle of r²SCAN+rVV10's gap. Band edges are those of the unstrained bulk crystals in HSE06, plus any spin–orbit shift, lined up by the atoms' potentials in each slab's middle, and followed to the interface along any field there. The spin–orbit shifts of PdSe and CdCN₂ are from r²SCAN in VASP. A bare slab's levels follow its field only until a band edge reaches the Fermi level, but the dipole follows it all the way, as the joined cell's levels do.", "check_against_measurements": {"summary": "The valence offsets were compared with published measurements on 103 pairs, whatever face was measured, and the conduction offsets on 40, many of them derived from measured gaps. They were 0.91 and 0.93 eV off (root mean square). Half of the valence offsets were within 0.38 eV, but 19 missed by over 1 eV, and the worst by 3.9 eV. Sorted afterwards, those with a face that is said to be made neutral by a partly filled plane, or with a warning of a field, did no better than predicting no change, and those with a gap of over 6 eV were about 1.2 eV off. The work and the dipole are unchecked. About a fifth of the library was added after this comparison: most of its magnets, ordered alloys and semimetals, every crystal of over 24 atoms, and those with Pr, Nd or a noble gas.", "properties": {"valence offset": {"bar": "missed, with a mean error in a change of 0.92 eV, against a bar of 0.35 and 1.76 for predicting no change", "least_change_taken_as_resolved": "0.95 eV"}, "conduction offset": {"bar": "missed, with a mean error in a change of 0.70 eV, against a bar of 0.35 and 1.42 for predicting no change", "least_change_taken_as_resolved": "0.95 eV"}}}, "known_limit": "Our DFT code often warns that a k-mesh, which is shifted off Γ, lacks the crystal's symmetry. For 107 bulk crystals with that warning, the HSE06 gaps were within 0.1 eV of VASP's. Its effect on the slabs is untested.", "warnings": ["Only those faces of PdSe that have small cells were tried, so it may have one of lower energy.", "Nothing tests how far the two crystals would react in time, or whether this interface could be grown. Other faces, endings or oxygen contents can give very different values."], "caution": "Some of these results are doubtful; see the notes after them.", "substrate": {"formula": "PdSe", "space_group": "P4_2/mbc", "lattice_lengths_A": [11.649, 11.649, 7.026], "face": "(110)", "cells_in_the_ending": 1, "outer_planes_before_relaxing": "Se₄, Pd₂ at 1.3 Å, Pd₂ at 1.6 Å, Pd₂ at 2.0 Å", "on_the_relaxed_bare_face": "each element's outermost atom lies at a depth of 0.0 Å for Se and 1.3 Å for Pd", "hse06_gap_eV": 0.89, "r2scan_rvv10_gap_without_spin_orbit_coupling_eV": 0.36, "spin_orbit_coupling_included": true, "bare_ionisation_energy_eV": 6.23, "bare_electron_affinity_eV": 5.34}, "film": {"formula": "CdCN2", "space_group": "R-3m", "lattice_lengths_A": [3.533, 3.533, 14.586], "face": "(01-12)", "cells_in_the_ending": 1, "outer_planes_before_relaxing": "N, CdC at 0.5 Å, N at 1.0 Å, N at 2.8 Å", "on_the_relaxed_bare_face": "each element's outermost atom lies at a depth of 0.0 Å for N, 0.2 Å for C and 0.3 Å for Cd", "note": "The lattice lengths are the unstrained crystal's, and the bare levels the strained film's.", "hse06_gap_eV": 3.6, "r2scan_rvv10_gap_without_spin_orbit_coupling_eV": 2.74, "spin_orbit_coupling_included": true, "bare_ionisation_energy_eV": 5.59, "bare_electron_affinity_eV": 2.0}, "fit": "6 cells of CdCN₂(01-12) on 1 of PdSe(110), with [2-1-10] along [001], in 115.7 Å² and 312 atoms; the film is strained by +4.2% and −0.6% in the plane and −1.8% along its normal", "values": {"valence_offset_eV": 0.33, "conduction_offset_eV": 3.04, "work_of_separation_J_per_m2": 0.32, "shortest_distance_across_A": 2.8, "interface_dipole_eV": -0.38, "alignment": "staggered (type II), with the lower conduction edge in PdSe and the higher valence edge in CdCN₂"}, "standard_errors": {"valence_offset_eV": 0.2, "conduction_offset_eV": 0.2, "interface_dipole_eV": 0.2}, "definitions": {"valence_offset_eV": "The film's valence edge less the substrate's.", "conduction_offset_eV": "The film's conduction edge less the substrate's.", "work_of_separation_J_per_m2": "The energy to part the interface into two relaxed slabs, with the film still strained.", "shortest_distance_across_A": "The shortest distance between an atom of the substrate and one of the film.", "interface_dipole_eV": "How far joining raises the film's levels against the substrate's, from where a common vacuum level puts them.", "standard_errors": "Rough allowances for tied endings, a field in a slab, charge in r²SCAN's bands or a semimetal's gap on the k-mesh. They aren't statistical, and leave out the method's own error."}, "search": ["the learned potential PET-MAD, with D3's dispersion, relaxed 32 placings, and has a work of separation of 0.32 J/m² for the first joined cell, against its own bare slabs", "PdSe ends, before relaxing and in one cell of its face, in Se₄, Pd₂ at 1.3 Å, Pd₂ at 1.6 Å, Pd₂ at 2.0 Å", "CdCN₂ ends, before relaxing and in one cell of its face, in N, CdC at 0.5 Å, N at 1.0 Å, N at 2.8 Å"], "other_endings": [], "bonding": "shortest distance across 2.80 Å (Cd–Se, the film's atom first); contacts within 1.17 times their covalent radii and 0.7 Å of both atoms' shortest: Cd–Se 1.7 per nm² at 2.80–2.81 Å", "structure": {"cell_A": [[7.026, 0.0, 0.0], [0.0, 16.474, 0.0], [0.0, 0.0, 60.48]], "symbols": "Se Se Se Se Pd Pd Pd Pd Pd Pd Pd Pd Se Se Se Se Se Se Pd Pd Pd Pd Pd Pd Se Se Se Se Pd Pd Se Se Se Se Se Se Pd Pd Pd Pd Pd Pd Pd Pd Se Se Se Se Se Se Se Se Pd Pd Pd Pd Pd Pd Pd Pd Se Se Se Se Se Se Pd Pd Pd Pd Pd Pd Se Se Se Se Pd Pd Se Se Se Se Se Se Pd Pd Pd Pd Pd Pd Pd Pd Se Se Se Se Se Se Se Se Pd Pd Pd Pd Pd Pd Pd Pd Se Se Se Se Se Se Pd Pd Pd Pd Pd Pd Se Se Se Se Pd Pd Se Se Se Se Se Se Pd Pd Pd Pd Pd Pd Pd Pd Se Se Se Se N Cd C N N Cd C N N Cd C N N Cd C N N Cd C N N Cd C N N Cd C N N Cd C N N Cd C N N Cd C N N Cd C N N Cd C N N Cd C N N Cd C N N Cd C N N Cd C N N Cd C N N Cd C N N Cd C N N Cd C N N Cd C N N Cd C N N Cd C N N Cd C N N Cd C N N Cd C N N Cd C N N Cd C N N Cd C N N Cd C N N Cd C N N Cd C N N Cd C N N Cd C N N Cd C N N Cd C N N Cd C N N Cd C N N Cd C N N Cd C N N Cd C N N Cd C N", "substrate_atoms": 144, "positions_from_the_learned_potential_A": [[5.35, 5.36, 7.61], [1.64, 5.36, 7.61], [1.83, 2.92, 7.59], [5.17, 2.92, 7.59], [3.49, 6.33, 8.94], [7.01, 1.94, 8.91], [3.5, 3.44, 9.32], [7.01, 4.82, 9.34], [7.0, 9.51, 10.58], [3.51, 15.45, 10.79], [1.29, 12.09, 10.69], [5.65, 12.08, 10.66], [1.89, 7.66, 10.45], [5.1, 7.66, 10.45], [1.6, 0.62, 10.46], [5.42, 0.61, 10.47], [5.25, 4.12, 10.85], [1.75, 4.12, 10.85], [0.0, 15.51, 11.43], [3.5, 9.2, 11.45], [1.77, 6.02, 12.34], [5.26, 2.23, 12.35], [1.75, 2.23, 12.35], [5.24, 6.02, 12.34], [1.79, 10.62, 12.42], [5.24, 14.0, 12.13], [1.79, 14.01, 12.13], [5.23, 10.61, 12.41], [7.02, 9.28, 13.28], [3.51, 15.28, 13.45], [1.76, 4.12, 13.93], [5.27, 4.12, 13.93], [5.09, 0.55, 14.09], [1.93, 0.55, 14.09], [5.44, 7.68, 14.09], [1.58, 7.68, 14.09], [5.27, 12.36, 14.2], [1.76, 12.36, 14.2], [0.0, 15.78, 15.01], [3.51, 8.94, 15.01], [3.51, 4.85, 15.42], [0.0, 3.38, 15.42], [3.51, 1.44, 15.76], [0.0, 6.8, 15.76], [5.44, 14.11, 15.9], [1.58, 14.11, 15.9], [1.93, 10.6, 15.9], [5.09, 10.6, 15.9], [1.58, 2.36, 17.01], [5.44, 2.36, 17.01], [5.09, 5.87, 17.01], [1.93, 5.87, 17.01], [3.51, 15.03, 17.15], [0.0, 9.68, 17.15], [3.51, 11.62, 17.49], [0.0, 13.09, 17.49], [0.0, 0.7, 17.9], [3.51, 7.54, 17.9], [1.76, 4.12, 18.72], [5.27, 4.12, 18.72], [1.93, 15.92, 18.82], [5.09, 15.92, 18.82], [1.58, 8.79, 18.82], [5.44, 8.79, 18.82], [5.27, 12.36, 18.98], [1.76, 12.36, 18.98], [0.0, 7.2, 19.84], [3.51, 1.04, 19.84], [1.76, 14.21, 20.57], [5.27, 10.5, 20.57], [1.76, 10.5, 20.57], [5.27, 14.21, 20.57], [1.76, 2.53, 20.57], [5.27, 5.71, 20.57], [1.76, 5.71, 20.57], [5.27, 2.53, 20.57], [0.0, 1.04, 21.31], [3.51, 7.2, 21.31], [1.76, 12.36, 22.16], [5.27, 12.36, 22.16], [5.09, 8.79, 22.33], [1.93, 8.79, 22.33], [5.44, 15.92, 22.33], [1.58, 15.92, 22.33], [5.27, 4.12, 22.43], [1.76, 4.12, 22.43], [0.0, 7.54, 23.25], [3.51, 0.7, 23.25], [3.51, 13.09, 23.65], [0.0, 11.62, 23.65], [3.51, 9.68, 23.99], [0.0, 15.03, 23.99], [5.44, 5.87, 24.14], [1.58, 5.87, 24.14], [1.93, 2.36, 24.14], [5.09, 2.36, 24.14], [1.58, 10.6, 25.25], [5.44, 10.6, 25.25], [5.09, 14.11, 25.25], [1.93, 14.11, 25.25], [3.51, 6.8, 25.39], [0.0, 1.44, 25.39], [3.51, 3.38, 25.73], [0.0, 4.85, 25.73], [0.0, 8.94, 26.13], [3.51, 15.78, 26.13], [1.76, 12.36, 26.95], [5.27, 12.36, 26.95], [1.93, 7.68, 27.06], [5.09, 7.68, 27.06], [1.58, 0.55, 27.06], [5.44, 0.55, 27.06], [5.27, 4.12, 27.22], [1.76, 4.12, 27.22], [0.0, 15.54, 28.07], [3.51, 9.17, 28.07], [1.77, 5.99, 28.81], [5.29, 2.25, 28.81], [1.74, 2.25, 28.81], [5.26, 5.99, 28.81], [1.8, 10.73, 28.85], [5.32, 13.98, 28.85], [1.71, 13.98, 28.85], [5.22, 10.73, 28.85], [0.0, 9.38, 29.81], [3.52, 15.33, 29.81], [1.76, 4.12, 30.4], [5.27, 4.12, 30.4], [5.14, 0.54, 30.58], [1.9, 0.55, 30.58], [5.41, 7.69, 30.58], [1.63, 7.69, 30.58], [3.51, 12.34, 29.54], [0.0, 12.38, 29.54], [0.0, 0.92, 32.13], [3.52, 7.32, 32.13], [3.52, 4.58, 32.05], [0.0, 3.66, 32.05], [3.52, 1.68, 32.05], [0.0, 6.56, 32.05], [1.58, 2.26, 33.42], [5.46, 2.26, 33.42], [5.09, 5.97, 33.42], [1.94, 5.97, 33.42], [6.94, 15.58, 52.89], [5.18, 14.1, 52.58], [6.94, 0.31, 52.66], [6.94, 12.51, 52.4], [1.67, 14.17, 50.23], [6.94, 12.59, 49.97], [5.19, 15.34, 49.88], [5.18, 0.05, 49.53], [6.95, 12.86, 47.66], [5.19, 0.27, 47.18], [6.94, 13.99, 47.18], [6.94, 15.12, 46.7], [1.68, 0.64, 44.89], [6.94, 15.51, 44.41], [5.19, 12.76, 44.41], [5.18, 13.89, 43.93], [6.95, 15.88, 42.12], [5.19, 14.28, 41.64], [6.94, 0.54, 41.64], [6.94, 12.65, 41.16], [1.67, 14.48, 39.29], [6.94, 12.91, 38.86], [5.18, 15.66, 38.93], [5.18, 0.36, 38.57], [6.94, 13.02, 36.44], [5.19, 0.43, 36.25], [6.94, 14.23, 36.16], [6.94, 15.43, 35.92], [6.94, 10.09, 52.89], [5.18, 8.61, 52.58], [6.94, 11.29, 52.66], [6.94, 7.02, 52.4], [1.67, 8.68, 50.23], [6.94, 7.1, 49.97], [5.19, 9.85, 49.88], [5.18, 11.03, 49.53], [6.95, 7.37, 47.66], [5.19, 11.25, 47.18], [6.94, 8.5, 47.18], [6.94, 9.63, 46.7], [1.68, 11.63, 44.89], [6.94, 10.02, 44.41], [5.19, 7.27, 44.41], [5.18, 8.39, 43.93], [6.95, 10.39, 42.12], [5.19, 8.78, 41.64], [6.94, 11.52, 41.64], [6.94, 7.16, 41.16], [1.67, 8.99, 39.29], [6.94, 7.42, 38.86], [5.18, 10.16, 38.93], [5.18, 11.34, 38.57], [6.94, 7.52, 36.44], [5.19, 11.41, 36.25], [6.94, 8.74, 36.16], [6.94, 9.94, 35.92], [6.94, 4.6, 52.89], [5.18, 3.12, 52.58], [6.94, 5.8, 52.66], [6.94, 1.53, 52.4], [1.67, 3.19, 50.23], [6.94, 1.61, 49.97], [5.19, 4.36, 49.88], [5.18, 5.54, 49.53], [6.95, 1.88, 47.66], [5.19, 5.76, 47.18], [6.94, 3.01, 47.18], [6.94, 4.14, 46.7], [1.68, 6.13, 44.89], [6.94, 4.53, 44.41], [5.19, 1.77, 44.41], [5.18, 2.9, 43.93], [6.95, 4.9, 42.12], [5.19, 3.29, 41.64], [6.94, 6.03, 41.64], [6.94, 1.67, 41.16], [1.67, 3.5, 39.29], [6.94, 1.93, 38.86], [5.18, 4.67, 38.93], [5.18, 5.85, 38.57], [6.94, 2.03, 36.44], [5.19, 5.92, 36.25], [6.94, 3.25, 36.16], [6.94, 4.45, 35.92], [3.43, 15.58, 52.89], [1.67, 14.1, 52.58], [3.43, 0.31, 52.66], [3.43, 12.51, 52.4], [5.19, 14.17, 50.23], [3.43, 12.59, 49.97], [1.67, 15.34, 49.88], [1.67, 0.05, 49.53], [3.43, 12.86, 47.66], [1.67, 0.27, 47.18], [3.43, 13.99, 47.18], [3.42, 15.12, 46.7], [5.19, 0.64, 44.89], [3.43, 15.51, 44.41], [1.67, 12.76, 44.41], [1.67, 13.89, 43.93], [3.43, 15.88, 42.12], [1.67, 14.28, 41.64], [3.43, 0.54, 41.64], [3.42, 12.65, 41.16], [5.18, 14.48, 39.29], [3.43, 12.91, 38.86], [1.67, 15.66, 38.93], [1.67, 0.36, 38.57], [3.43, 13.02, 36.44], [1.67, 0.43, 36.25], [3.43, 14.23, 36.16], [3.43, 15.43, 35.92], [3.43, 10.09, 52.89], [1.67, 8.61, 52.58], [3.43, 11.29, 52.66], [3.43, 7.02, 52.4], [5.19, 8.68, 50.23], [3.43, 7.1, 49.97], [1.67, 9.85, 49.88], [1.67, 11.03, 49.53], [3.43, 7.37, 47.66], [1.67, 11.25, 47.18], [3.43, 8.5, 47.18], [3.42, 9.63, 46.7], [5.19, 11.63, 44.89], [3.43, 10.02, 44.41], [1.67, 7.27, 44.41], [1.67, 8.39, 43.93], [3.43, 10.39, 42.12], [1.67, 8.78, 41.64], [3.43, 11.52, 41.64], [3.42, 7.16, 41.16], [5.18, 8.99, 39.29], [3.43, 7.42, 38.86], [1.67, 10.16, 38.93], [1.67, 11.34, 38.57], [3.43, 7.52, 36.44], [1.67, 11.41, 36.25], [3.43, 8.74, 36.16], [3.43, 9.94, 35.92], [3.43, 4.6, 52.89], [1.67, 3.12, 52.58], [3.43, 5.8, 52.66], [3.43, 1.53, 52.4], [5.19, 3.19, 50.23], [3.43, 1.61, 49.97], [1.67, 4.36, 49.88], [1.67, 5.54, 49.53], [3.43, 1.88, 47.66], [1.67, 5.76, 47.18], [3.43, 3.01, 47.18], [3.42, 4.14, 46.7], [5.19, 6.13, 44.89], [3.43, 4.53, 44.41], [1.67, 1.77, 44.41], [1.67, 2.9, 43.93], [3.43, 4.9, 42.12], [1.67, 3.29, 41.64], [3.43, 6.03, 41.64], [3.42, 1.67, 41.16], [5.18, 3.5, 39.29], [3.43, 1.93, 38.86], [1.67, 4.67, 38.93], [1.67, 5.85, 38.57], [3.43, 2.03, 36.44], [1.67, 5.92, 36.25], [3.43, 3.25, 36.16], [3.43, 4.45, 35.92]], "relaxed_positions_A": [[5.35, 5.36, 7.61], [1.64, 5.36, 7.61], [1.83, 2.92, 7.59], [5.17, 2.92, 7.59], [3.49, 6.33, 8.94], [7.01, 1.94, 8.91], [3.5, 3.44, 9.32], [7.01, 4.82, 9.34], [7.0, 9.51, 10.58], [3.51, 15.45, 10.79], [1.29, 12.09, 10.69], [5.65, 12.08, 10.66], [1.89, 7.66, 10.45], [5.1, 7.66, 10.45], [1.6, 0.62, 10.46], [5.42, 0.61, 10.47], [5.25, 4.12, 10.85], [1.75, 4.12, 10.85], [0.0, 15.51, 11.43], [3.5, 9.2, 11.45], [1.77, 6.02, 12.34], [5.26, 2.23, 12.35], [1.75, 2.23, 12.35], [5.24, 6.02, 12.34], [1.79, 10.62, 12.42], [5.24, 14.0, 12.13], [1.79, 14.01, 12.13], [5.23, 10.61, 12.41], [7.02, 9.28, 13.28], [3.51, 15.28, 13.45], [1.76, 4.12, 13.93], [5.27, 4.12, 13.93], [5.09, 0.55, 14.09], [1.93, 0.55, 14.09], [5.44, 7.68, 14.09], [1.58, 7.68, 14.09], [5.27, 12.36, 14.2], [1.76, 12.36, 14.2], [0.0, 15.78, 15.01], [3.51, 8.94, 15.01], [3.51, 4.85, 15.42], [0.0, 3.38, 15.42], [3.51, 1.44, 15.76], [0.0, 6.8, 15.76], [5.44, 14.11, 15.9], [1.58, 14.11, 15.9], [1.93, 10.6, 15.9], [5.09, 10.6, 15.9], [1.58, 2.36, 17.01], [5.44, 2.36, 17.01], [5.09, 5.87, 17.01], [1.93, 5.87, 17.01], [3.51, 15.03, 17.15], [0.0, 9.68, 17.15], [3.51, 11.62, 17.49], [0.0, 13.09, 17.49], [0.0, 0.7, 17.9], [3.51, 7.54, 17.9], [1.76, 4.12, 18.72], [5.27, 4.12, 18.72], [1.93, 15.92, 18.82], [5.09, 15.92, 18.82], [1.58, 8.79, 18.82], [5.44, 8.79, 18.82], [5.27, 12.36, 18.98], [1.76, 12.36, 18.98], [0.0, 7.2, 19.84], [3.51, 1.04, 19.84], [1.76, 14.21, 20.57], [5.27, 10.5, 20.57], [1.76, 10.5, 20.57], [5.27, 14.21, 20.57], [1.76, 2.53, 20.57], [5.27, 5.71, 20.57], [1.76, 5.71, 20.57], [5.27, 2.53, 20.57], [0.0, 1.04, 21.31], [3.51, 7.2, 21.31], [1.76, 12.36, 22.16], [5.27, 12.36, 22.16], [5.09, 8.79, 22.33], [1.93, 8.79, 22.33], [5.44, 15.92, 22.33], [1.58, 15.92, 22.33], [5.27, 4.12, 22.43], [1.76, 4.12, 22.43], [0.0, 7.54, 23.25], [3.51, 0.7, 23.25], [3.51, 13.09, 23.65], [0.0, 11.62, 23.65], [3.51, 9.68, 23.99], [0.0, 15.03, 23.99], [5.44, 5.87, 24.14], [1.58, 5.87, 24.14], [1.93, 2.36, 24.14], [5.09, 2.36, 24.14], [1.58, 10.6, 25.25], [5.44, 10.6, 25.25], [5.09, 14.11, 25.25], [1.93, 14.11, 25.25], [3.51, 6.8, 25.39], [0.0, 1.44, 25.39], [3.51, 3.38, 25.73], [0.0, 4.85, 25.73], [0.0, 8.94, 26.13], [3.51, 15.78, 26.13], [1.76, 12.36, 26.95], [5.27, 12.36, 26.95], [1.93, 7.68, 27.06], [5.09, 7.68, 27.06], [1.58, 0.55, 27.06], [5.44, 0.55, 27.06], [5.27, 4.12, 27.22], [1.76, 4.12, 27.22], [-0.0, 15.54, 28.08], [3.51, 9.17, 28.08], [1.76, 5.98, 28.82], [5.28, 2.25, 28.82], [1.74, 2.25, 28.82], [5.26, 5.98, 28.82], [1.81, 10.74, 28.85], [5.32, 13.98, 28.85], [1.7, 13.97, 28.84], [5.21, 10.74, 28.85], [-0.0, 9.4, 29.8], [3.51, 15.32, 29.8], [1.73, 4.1, 30.42], [5.28, 4.1, 30.42], [5.14, 0.52, 30.56], [1.87, 0.52, 30.56], [5.38, 7.72, 30.56], [1.63, 7.72, 30.56], [3.51, 12.34, 29.57], [0.0, 12.37, 29.56], [-0.01, 0.81, 32.15], [3.5, 7.38, 32.14], [3.5, 4.59, 32.04], [-0.01, 3.57, 32.09], [3.5, 1.59, 32.06], [-0.01, 6.63, 32.02], [1.58, 2.13, 33.45], [5.42, 2.13, 33.45], [5.1, 6.01, 33.37], [1.91, 6.01, 33.37], [6.95, 15.58, 52.84], [5.19, 14.1, 52.54], [6.95, 0.31, 52.62], [6.95, 12.51, 52.36], [1.68, 14.17, 50.19], [6.95, 12.59, 49.93], [5.19, 15.34, 49.84], [5.19, 0.05, 49.49], [6.95, 12.86, 47.62], [5.19, 0.27, 47.14], [6.95, 13.99, 47.14], [6.94, 15.12, 46.65], [1.68, 0.64, 44.85], [6.95, 15.51, 44.37], [5.19, 12.76, 44.37], [5.19, 13.88, 43.88], [6.95, 15.88, 42.08], [5.19, 14.27, 41.6], [6.95, 0.54, 41.6], [6.94, 12.65, 41.11], [1.68, 14.48, 39.26], [6.95, 12.93, 38.81], [5.19, 15.65, 38.87], [5.19, 0.34, 38.49], [6.94, 13.06, 36.4], [5.2, 0.49, 36.12], [6.95, 14.27, 36.11], [6.95, 15.46, 35.85], [6.95, 10.09, 52.84], [5.19, 8.61, 52.54], [6.95, 11.29, 52.62], [6.95, 7.02, 52.36], [1.68, 8.68, 50.19], [6.95, 7.1, 49.93], [5.19, 9.85, 49.84], [5.19, 11.03, 49.49], [6.95, 7.37, 47.62], [5.19, 11.25, 47.14], [6.95, 8.5, 47.14], [6.94, 9.63, 46.65], [1.68, 11.62, 44.85], [6.95, 10.02, 44.37], [5.19, 7.26, 44.37], [5.19, 8.39, 43.88], [6.95, 10.39, 42.08], [5.19, 8.78, 41.6], [6.95, 11.52, 41.6], [6.94, 7.16, 41.11], [1.67, 9.01, 39.28], [6.95, 7.43, 38.81], [5.19, 10.18, 38.9], [5.19, 11.34, 38.52], [6.95, 7.61, 36.46], [5.19, 11.45, 36.2], [6.95, 8.81, 36.14], [6.95, 10.0, 35.85], [6.95, 4.6, 52.84], [5.19, 3.12, 52.54], [6.95, 5.8, 52.62], [6.95, 1.52, 52.36], [1.68, 3.18, 50.19], [6.95, 1.61, 49.93], [5.19, 4.36, 49.84], [5.19, 5.54, 49.49], [6.95, 1.87, 47.62], [5.19, 5.76, 47.14], [6.95, 3.01, 47.14], [6.94, 4.13, 46.65], [1.68, 6.13, 44.85], [6.95, 4.52, 44.37], [5.19, 1.77, 44.37], [5.19, 2.9, 43.88], [6.95, 4.9, 42.08], [5.19, 3.29, 41.6], [6.95, 6.03, 41.6], [6.94, 1.67, 41.11], [1.69, 3.52, 39.27], [6.95, 1.92, 38.83], [5.19, 4.69, 38.89], [5.19, 5.85, 38.51], [6.95, 2.08, 36.53], [5.19, 5.98, 36.17], [6.96, 3.29, 36.25], [6.96, 4.48, 35.99], [3.43, 15.58, 52.84], [1.68, 14.1, 52.54], [3.43, 0.31, 52.62], [3.43, 12.51, 52.36], [5.19, 14.17, 50.19], [3.43, 12.59, 49.93], [1.68, 15.34, 49.84], [1.68, 0.05, 49.49], [3.44, 12.86, 47.62], [1.68, 0.27, 47.14], [3.44, 13.99, 47.14], [3.43, 15.12, 46.65], [5.2, 0.64, 44.85], [3.44, 15.51, 44.37], [1.68, 12.76, 44.37], [1.67, 13.88, 43.88], [3.44, 15.88, 42.08], [1.68, 14.27, 41.6], [3.44, 0.54, 41.6], [3.43, 12.65, 41.11], [5.19, 14.47, 39.26], [3.43, 12.93, 38.8], [1.68, 15.65, 38.87], [1.68, 0.34, 38.49], [3.43, 13.04, 36.4], [1.67, 0.49, 36.11], [3.43, 14.25, 36.1], [3.44, 15.44, 35.85], [3.43, 10.09, 52.84], [1.68, 8.61, 52.54], [3.43, 11.29, 52.62], [3.43, 7.02, 52.36], [5.19, 8.68, 50.19], [3.43, 7.1, 49.93], [1.68, 9.85, 49.84], [1.68, 11.03, 49.49], [3.44, 7.37, 47.62], [1.68, 11.25, 47.14], [3.44, 8.5, 47.14], [3.43, 9.63, 46.65], [5.2, 11.62, 44.85], [3.44, 10.02, 44.37], [1.68, 7.26, 44.37], [1.67, 8.39, 43.88], [3.44, 10.39, 42.08], [1.68, 8.78, 41.6], [3.44, 11.52, 41.6], [3.43, 7.16, 41.11], [5.19, 9.01, 39.27], [3.43, 7.43, 38.82], [1.67, 10.18, 38.9], [1.67, 11.34, 38.52], [3.44, 7.6, 36.49], [1.68, 11.45, 36.2], [3.43, 8.8, 36.15], [3.43, 9.98, 35.85], [3.43, 4.6, 52.84], [1.68, 3.12, 52.54], [3.43, 5.8, 52.62], [3.43, 1.52, 52.36], [5.19, 3.18, 50.19], [3.43, 1.61, 49.93], [1.68, 4.36, 49.84], [1.68, 5.54, 49.49], [3.44, 1.87, 47.62], [1.68, 5.76, 47.14], [3.44, 3.01, 47.14], [3.43, 4.13, 46.65], [5.2, 6.13, 44.85], [3.44, 4.52, 44.37], [1.68, 1.77, 44.37], [1.67, 2.9, 43.88], [3.44, 4.9, 42.08], [1.68, 3.29, 41.6], [3.44, 6.03, 41.6], [3.43, 1.67, 41.11], [5.18, 3.52, 39.27], [3.44, 1.91, 38.82], [1.68, 4.69, 38.89], [1.68, 5.85, 38.51], [3.44, 2.01, 36.47], [1.69, 5.98, 36.17], [3.44, 3.24, 36.23], [3.44, 4.43, 36.02]], "largest_force_eV_per_A": 0.036}, "notes_on_the_results": {"warnings": ["Alone, the slab of PdSe has states deep in its gap, as a face that isn't fully reconstructed does. Its bare levels, the dipole and the work may therefore be far from a real surface's, and so may the line-up where the crystals hardly bond.", "In r²SCAN's narrower gaps the two crystals' bands overlap, so charge that passes between them may make the offsets too small.", "The joined cell has rearranged, moving an atom of Pd in PdSe by 2.1 Å, and another search could end elsewhere.", "Alone, the slab of PdSe has rearranged, moving an atom of Pd by 2.1 Å, much as in the joined cell. Its bare levels are that slab's, and the work is measured against it.", "The comparison with measurements had each search's own bare slabs and joined cell, so it doesn't test a work that is found this way."]}, "run_times": ["structure search with the learned potential PET-MAD and D3 (312 atoms): 910 s on 16 vCPUs (Intel Xeon).", "r²SCAN+rVV10 potentials and edges of a bulk crystal in our DFT code, 2 runs (4 to 48 atoms): 4 to 15 s each on 16 vCPUs (AMD EPYC).", "HSE06 band edges of a bulk crystal in our DFT code (48 atoms): 32 s on 60 vCPUs (AMD EPYC).", "HSE06 band edges of a bulk crystal in our DFT code (4 atoms): 6 s on 16 vCPUs (AMD EPYC).", "r²SCAN+rVV10 relaxation of a slab in our DFT code, 3 runs (144 to 312 atoms): 237 to 2,290 s each on 16 vCPUs (AMD EPYC, Intel Xeon).", "r²SCAN+rVV10 single point of a slab in our DFT code (312 atoms): 1,032 s on 60 vCPUs (Intel Xeon).", "r²SCAN+rVV10 single point of a slab in our DFT code, 2 runs (144 to 168 atoms): 165 to 300 s each on 16 vCPUs (AMD EPYC, Intel Xeon).", "r²SCAN+rVV10 single point of the table's slab in our DFT code (144 atoms): 312 s on 16 vCPUs (AMD EPYC).", "r²SCAN+rVV10 single point of a slab in our DFT code, 2 runs (312 atoms): 390 to 539 s each on 32 vCPUs (AMD EPYC).", "r²SCAN+rVV10 single point of a slab in our DFT code, 2 runs (144 to 168 atoms): 125 to 171 s each on 16 vCPUs (AMD EPYC, Intel Xeon).", "potentials and band edges of a bulk crystal in our DFT code, in r²SCAN+rVV10, 2 runs (4 to 48 atoms): 6 to 35 s each on 16 vCPUs (Intel Xeon).", "search of a film's placings with the learned potential PET-MAD and D3 (312 atoms): 229 s on 16 vCPUs (AMD EPYC).", "r²SCAN+rVV10 relaxation of a slab in our DFT code (312 atoms): 657 s on 32 vCPUs (AMD EPYC).", "HSE06 band edges of PdSe, at listed points and over the zone, in our DFT code (48 atoms): 74 s on 16 vCPUs (AMD EPYC).", "HSE06 band edges of CdCN₂, at listed points and over the zone, in our DFT code (4 atoms): 9 s on 16 vCPUs (AMD EPYC)."]}